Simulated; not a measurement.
{"material": "P4/ncc Sr₃SiO₅(110) on P4₂/mnm MgSb₂O₆(101)", "family": "junctions of semiconductors and insulators", "design": {"substrate": "MgSb2O6", "film": "Sr3SiO5", "fit": 1}, "method": "One abrupt interface between two stoichiometric slabs in vacuum, at 0 K, with the film strained to the substrate. Indices are on the axes of each space group's standard setting. Each crystal was relaxed beforehand in r²SCAN+rVV10 in VASP. The learned potential PET-MAD ranked its faces and endings, and with D3 chose the arrangement, and but for magnetic metals and some other magnets set the film's thinning and inner displacements and each slab's far face, which DFT holds as they are. r²SCAN+rVV10 in our DFT code (PAW, 480 eV, dipole correction) relaxed up to 6 Å on each side of the interface, and the same atoms of each slab alone, for up to three pairs of endings. The values are those of the pair with the highest work of separation less the cost of its two cuts, which is the potential's less what the bare slabs gain in DFT. Band edges are those of the unstrained bulk crystals in HSE06, plus any spin–orbit shift from r²SCAN in VASP, lined up by the atoms' potentials in each slab's middle, and followed to the interface along any field there.", "check_against_measurements": {"summary": "The valence offsets were compared with published measurements on 103 pairs, whatever face was measured, and the conduction offsets on 40, many of them derived from measured gaps. They were 0.91 and 0.93 eV off (root mean square). Half of the valence offsets were within 0.38 eV, but 19 missed by over 1 eV, and the worst by 3.9 eV. Sorted afterwards, those with a face that is said to be made neutral by a partly filled plane, or with a warning of a field, did no better than predicting no change, and those with a gap of over 6 eV were about 1.2 eV off. The work and the dipole are unchecked. About a fifth of the library was added after this comparison: most of its magnets, ordered alloys and semimetals, every crystal of over 24 atoms, and those with Pr, Nd or a noble gas.", "properties": {"valence offset": {"bar": "missed, with a mean error in a change of 0.92 eV, against a bar of 0.35 and 1.76 for predicting no change", "least_change_taken_as_resolved": "0.95 eV"}, "conduction offset": {"bar": "missed, with a mean error in a change of 0.70 eV, against a bar of 0.35 and 1.42 for predicting no change", "least_change_taken_as_resolved": "0.95 eV"}}}, "warnings": ["Only those faces of Sr₃SiO₅ that have small cells were tried, so it may have one of lower energy.", "Nothing tests how far the two crystals would react in time, or whether this interface could be grown. Other faces, endings or oxygen contents can give very different values."], "caution": "Some of these results are doubtful; see the notes after them.", "substrate": {"formula": "MgSb2O6", "space_group": "P4_2/mnm", "lattice_lengths_A": [4.65, 4.65, 9.254], "face": "(101)", "cells_in_the_ending": 1, "outer_planes_before_relaxing": "MgO₂, Sb₂O₄ at 1.5 Å, Sb₂O₄ at 2.9 Å (the cut goes through a plane of Mg₂O₄, and leaves it partly filled, with MgO₂)", "on_the_relaxed_bare_face": "each element's outermost atom lies at a depth of 0.0 Å for O, 0.4 Å for Mg and 1.6 Å for Sb", "hse06_gap_eV": 3.27, "r2scan_rvv10_gap_without_spin_orbit_coupling_eV": 2.16, "spin_orbit_coupling_included": true, "bare_ionisation_energy_eV": 8.59, "bare_electron_affinity_eV": 5.32}, "film": {"formula": "Sr3SiO5", "space_group": "P4/ncc", "lattice_lengths_A": [6.902, 6.902, 10.787], "face": "(110)", "cells_in_the_ending": 1, "outer_planes_before_relaxing": "Sr, Sr₂O₂ at 0.6 Å, Sr at 1.3 Å, O₄ at 1.8 Å (the cut goes through a plane of Sr₂, and leaves it partly filled, with Sr)", "on_the_relaxed_bare_face": "each element's outermost atom lies at a depth of 0.0 Å for Sr, 0.3 Å for O and 2.9 Å for Si", "note": "The lattice lengths are the unstrained crystal's, and the bare levels the strained film's.", "hse06_gap_eV": 5.61, "r2scan_rvv10_gap_without_spin_orbit_coupling_eV": 4.64, "spin_orbit_coupling_included": true, "bare_ionisation_energy_eV": 3.9, "bare_electron_affinity_eV": -1.71}, "fit": "1 cell of Sr₃SiO₅(110) on 2 of MgSb₂O₆(101), with [1-10] along [010], in 96.3 Å² and 324 atoms; the film is strained by −4.0% and −4.7% in the plane and +3.3% along its normal", "values": {"valence_offset_eV": 2.34, "conduction_offset_eV": 4.68, "work_of_separation_J_per_m2": 1.38, "shortest_distance_across_A": 1.9, "interface_dipole_eV": -2.35, "alignment": "staggered (type II), with the lower conduction edge in MgSb₂O₆ and the higher valence edge in Sr₃SiO₅"}, "standard_errors": {"valence_offset_eV": 0.2, "conduction_offset_eV": 0.2, "interface_dipole_eV": 0.2}, "definitions": {"valence_offset_eV": "The film's valence edge less the substrate's.", "conduction_offset_eV": "The film's conduction edge less the substrate's.", "work_of_separation_J_per_m2": "The energy to part the interface into two relaxed slabs, with the film still strained.", "shortest_distance_across_A": "The shortest distance between an atom of the substrate and one of the film.", "interface_dipole_eV": "How far joining raises the film's levels against the substrate's, from where a common vacuum level puts them.", "standard_errors": "Rough allowances for tied endings, a field in a slab, charge in r²SCAN's bands or a semimetal's gap on the k-mesh. They aren't statistical, and leave out the method's own error."}, "search": ["the learned potential PET-MAD, with D3's dispersion, relaxed 48 placings of 2 pairs of endings, and has a work of separation of 1.21 J/m² for this one", "MgSb₂O₆ ends, before relaxing and in one cell of its face, in MgO₂, Sb₂O₄ at 1.5 Å, Sb₂O₄ at 2.9 Å (the cut goes through a plane of Mg₂O₄, and leaves it partly filled, with MgO₂)", "Sr₃SiO₅ ends, before relaxing and in one cell of its face, in Sr, Sr₂O₂ at 0.6 Å, Sr at 1.3 Å, O₄ at 1.8 Å (the cut goes through a plane of Sr₂, and leaves it partly filled, with Sr)"], "other_endings": ["in the same DFT with Sr₃SiO₅ ending in Sr₂O₂, Sr₂ at 0.6 Å, O₄ at 1.2 Å, Sr₄Si₄O₄ at 2.4 Å (the cut goes through a plane of Sr₄O₄, and leaves it partly filled, with Sr₂O₂), which ranks 0.53 J/m² behind: valence offset +2.71 eV, conduction offset +5.05 eV, dipole −1.24 eV and work of separation 0.81 J/m², with a bare ionisation energy of 4.64 eV for Sr₃SiO₅ and O–Mg nearest across (its joined cell's furthest atom, of Sr, moved 0.94 Å; less sure, for a field in a slab and charge in r²SCAN's own bands)"], "bonding": "shortest distance across 1.90 Å (O–Sb, the film's atom first); contacts within 1.17 times their covalent radii and 0.7 Å of both atoms' shortest: O–Sb 1.0 per nm² at 1.90 Å, O–Mg 1.0 per nm² at 1.92 Å, Sr–O 6.2 per nm² at 2.51–2.85 Å", "structure": {"cell_A": [[9.301, 0.0, 0.0], [0.0, 10.356, 0.0], [0.0, 0.0, 57.6]], "symbols": "O Mg O O O Sb Sb O O O O Sb Sb O O O O Mg Mg O O O O Sb Sb O O O O Sb Sb O O O O Mg Mg O O O O Sb Sb O O O O Sb Sb O O O O Mg Mg O O O O Sb Sb O O O O Sb Sb O O O O Mg Mg O O O O Sb Sb O O O O Sb Sb O O O Mg O O Mg O O O Sb Sb O O O O Sb Sb O O O O Mg Mg O O O O Sb Sb O O O O Sb Sb O O O O Mg Mg O O O O Sb Sb O O O O Sb Sb O O O O Mg Mg O O O O Sb Sb O O O O Sb Sb O O O O Mg Mg O O O O Sb Sb O O O O Sb Sb O O O Mg O Sr Sr Sr O O Sr O O O O O O O O Sr Sr Sr Sr Si Si Si Si O O O O O O O O Sr Sr Sr Sr Sr Sr O O O O Sr Sr O O O O O O O O Sr Sr Sr Sr Si Si Si Si O O O O O O O O Sr Sr Sr Sr Sr Sr O O O O Sr Sr O O O O O O O O Sr Sr Sr Sr Si Si Si Si O O O O O O O O Sr Sr Sr Sr Sr Sr O O O O Sr Sr O O O O O O O O Sr Sr Sr Sr Si Si Si Si O O O O O O O O Sr Sr Sr O O Sr", "substrate_atoms": 180, "positions_from_the_learned_potential_A": [[4.09, 0.19, 7.13], [0.13, 2.05, 7.55], [1.18, 3.69, 7.3], [3.3, 2.67, 8.71], [3.8, 7.85, 8.5], [9.21, 9.65, 8.7], [2.15, 4.39, 8.75], [1.41, 6.17, 8.78], [1.1, 0.93, 8.87], [3.32, 10.29, 10.05], [3.74, 5.08, 9.76], [0.01, 6.86, 9.98], [2.37, 1.66, 10.16], [1.41, 3.4, 10.27], [0.95, 8.64, 10.09], [3.73, 2.29, 11.41], [3.26, 7.42, 11.34], [9.28, 4.13, 11.48], [2.32, 9.24, 11.48], [0.92, 5.94, 11.54], [1.41, 0.73, 11.62], [3.2, 4.74, 12.75], [3.76, 9.91, 12.77], [0.0, 1.34, 12.86], [2.33, 6.52, 12.86], [1.4, 8.27, 13.01], [0.92, 3.09, 13.01], [3.25, 2.01, 14.1], [3.73, 7.18, 14.1], [0.0, 8.93, 14.25], [2.33, 3.75, 14.25], [1.44, 5.54, 14.35], [0.89, 0.36, 14.35], [3.73, 4.35, 15.52], [3.25, 9.53, 15.52], [0.0, 6.18, 15.64], [2.33, 1.0, 15.64], [0.92, 8.01, 15.75], [1.4, 2.83, 15.75], [3.21, 6.83, 16.92], [3.76, 1.65, 16.92], [0.0, 3.43, 17.02], [2.33, 8.61, 17.02], [1.4, 10.36, 17.17], [0.92, 5.18, 17.17], [3.25, 4.09, 18.26], [3.73, 9.27, 18.26], [0.0, 0.66, 18.41], [2.33, 5.84, 18.41], [1.44, 7.62, 18.51], [0.89, 2.44, 18.51], [3.73, 6.44, 19.68], [3.25, 1.26, 19.68], [0.0, 8.27, 19.79], [2.33, 3.09, 19.79], [0.92, 10.1, 19.9], [1.4, 4.92, 19.9], [3.21, 8.91, 21.07], [3.76, 3.74, 21.07], [0.0, 5.52, 21.17], [2.33, 0.34, 21.17], [1.4, 2.09, 21.32], [0.92, 7.27, 21.32], [3.26, 6.19, 22.42], [3.71, 0.99, 22.46], [0.01, 2.75, 22.57], [2.34, 7.93, 22.54], [1.45, 9.7, 22.67], [0.87, 4.53, 22.69], [3.72, 8.54, 23.88], [3.27, 3.32, 23.91], [0.01, 0.01, 23.9], [2.34, 5.14, 23.9], [0.94, 1.84, 24.11], [1.4, 7.0, 24.03], [3.27, 0.55, 25.39], [3.7, 5.88, 25.19], [0.02, 7.63, 25.28], [2.37, 2.34, 25.42], [1.49, 4.16, 25.61], [0.93, 9.36, 25.44], [3.41, 8.32, 26.67], [3.71, 3.04, 26.66], [9.25, 4.84, 26.53], [2.18, 9.92, 26.79], [1.49, 1.39, 26.98], [0.98, 6.6, 26.71], [3.54, 5.5, 28.14], [2.46, 7.16, 28.03], [1.59, 9.0, 28.34], [8.74, 0.19, 7.13], [4.78, 2.05, 7.55], [5.83, 3.69, 7.3], [7.95, 2.67, 8.71], [8.45, 7.85, 8.5], [4.56, 9.65, 8.7], [6.8, 4.39, 8.75], [6.06, 6.17, 8.78], [5.75, 0.93, 8.87], [7.97, 10.29, 10.05], [8.39, 5.08, 9.76], [4.66, 6.86, 9.98], [7.02, 1.66, 10.16], [6.06, 3.4, 10.27], [5.6, 8.64, 10.09], [8.38, 2.29, 11.41], [7.91, 7.42, 11.34], [4.63, 4.13, 11.48], [6.97, 9.24, 11.48], [5.57, 5.94, 11.54], [6.06, 0.73, 11.62], [7.85, 4.74, 12.75], [8.41, 9.91, 12.77], [4.65, 1.34, 12.86], [6.98, 6.52, 12.86], [6.05, 8.27, 13.01], [5.57, 3.09, 13.01], [7.9, 2.01, 14.1], [8.38, 7.18, 14.1], [4.65, 8.93, 14.25], [6.98, 3.75, 14.25], [6.09, 5.54, 14.35], [5.54, 0.36, 14.35], [8.38, 4.35, 15.52], [7.9, 9.53, 15.52], [4.65, 6.18, 15.64], [6.98, 1.0, 15.64], [5.57, 8.01, 15.75], [6.05, 2.83, 15.75], [7.86, 6.83, 16.92], [8.41, 1.65, 16.92], [4.65, 3.43, 17.02], [6.98, 8.61, 17.02], [6.05, 10.36, 17.17], [5.57, 5.18, 17.17], [7.9, 4.09, 18.26], [8.38, 9.27, 18.26], [4.65, 0.66, 18.41], [6.98, 5.84, 18.41], [6.09, 7.62, 18.51], [5.54, 2.44, 18.51], [8.38, 6.44, 19.68], [7.9, 1.26, 19.68], [4.65, 8.27, 19.79], [6.98, 3.09, 19.79], [5.57, 10.1, 19.9], [6.05, 4.92, 19.9], [7.86, 8.91, 21.07], [8.41, 3.74, 21.07], [4.65, 5.52, 21.17], [6.98, 0.34, 21.17], [6.05, 2.09, 21.32], [5.57, 7.27, 21.32], [7.9, 6.18, 22.43], [8.37, 1.02, 22.44], [4.64, 2.73, 22.56], [6.98, 7.93, 22.54], [6.1, 9.71, 22.69], [5.5, 4.53, 22.69], [8.35, 8.55, 23.86], [7.91, 3.38, 23.88], [4.67, 10.36, 23.98], [6.92, 5.18, 23.92], [5.58, 1.83, 24.06], [6.05, 7.02, 24.04], [7.97, 0.66, 25.27], [8.34, 5.89, 25.18], [4.69, 7.61, 25.32], [6.96, 2.43, 25.34], [6.05, 4.18, 25.62], [5.65, 9.34, 25.59], [8.02, 8.3, 26.67], [8.41, 3.08, 26.57], [4.46, 4.81, 26.63], [7.06, 10.08, 26.73], [6.09, 1.48, 26.8], [5.6, 6.52, 26.71], [8.34, 5.33, 28.1], [7.15, 6.9, 27.83], [7.43, 0.0, 28.54], [3.26, 3.32, 50.47], [0.56, 6.09, 49.86], [0.72, 0.45, 49.64], [1.3, 8.54, 50.09], [1.19, 3.77, 50.12], [3.41, 8.36, 49.28], [8.0, 10.07, 48.61], [3.07, 1.54, 48.89], [3.89, 4.76, 48.78], [7.91, 6.73, 48.62], [4.56, 9.95, 47.79], [0.01, 1.65, 47.38], [2.17, 6.63, 48.04], [6.69, 4.77, 47.11], [6.41, 8.52, 47.36], [5.1, 3.15, 47.26], [0.37, 8.24, 47.34], [1.58, 3.35, 47.49], [3.51, 5.81, 47.59], [7.89, 5.8, 47.29], [8.04, 0.66, 47.29], [3.31, 0.58, 47.57], [6.72, 1.5, 46.94], [2.05, 9.91, 47.44], [0.0, 5.03, 47.09], [4.59, 6.98, 47.32], [3.42, 1.52, 46.25], [8.25, 9.97, 46.05], [7.8, 6.87, 46.04], [3.28, 4.92, 46.23], [8.02, 3.23, 45.57], [3.4, 8.42, 45.57], [5.7, 5.86, 44.93], [1.07, 5.72, 44.84], [1.04, 0.61, 44.97], [5.68, 0.72, 44.8], [5.67, 8.65, 44.88], [1.07, 3.08, 44.87], [1.09, 8.15, 44.94], [5.64, 3.37, 44.82], [8.01, 8.41, 44.21], [3.36, 3.23, 44.21], [3.19, 10.06, 43.67], [7.84, 1.58, 43.67], [8.19, 4.88, 43.67], [3.54, 6.76, 43.67], [9.29, 10.01, 42.6], [4.64, 1.63, 42.59], [6.74, 6.81, 42.59], [2.1, 4.83, 42.6], [1.7, 8.41, 42.36], [0.37, 3.23, 42.36], [5.02, 8.41, 42.36], [6.35, 3.23, 42.36], [8.01, 5.84, 42.36], [3.36, 5.8, 42.36], [3.36, 0.66, 42.36], [8.02, 0.62, 42.36], [2.1, 1.63, 42.14], [6.75, 10.01, 42.13], [4.63, 4.83, 42.13], [9.28, 6.81, 42.14], [8.19, 1.58, 41.06], [3.54, 10.06, 41.06], [3.19, 6.75, 41.06], [7.84, 4.89, 41.06], [3.36, 3.23, 40.51], [8.01, 8.41, 40.51], [1.04, 5.88, 39.84], [5.69, 5.76, 39.84], [5.69, 0.58, 39.84], [1.04, 0.7, 39.84], [1.04, 8.64, 39.84], [5.69, 3.0, 39.84], [5.69, 8.18, 39.84], [1.04, 3.46, 39.84], [3.36, 8.41, 39.17], [8.01, 3.23, 39.17], [7.84, 10.06, 38.63], [3.19, 1.58, 38.63], [3.54, 4.88, 38.62], [8.19, 6.76, 38.63], [4.64, 10.01, 37.55], [9.29, 1.63, 37.55], [2.09, 6.81, 37.55], [6.75, 4.83, 37.55], [6.35, 8.41, 37.32], [5.02, 3.23, 37.32], [0.37, 8.41, 37.32], [1.7, 3.23, 37.32], [3.36, 5.84, 37.32], [8.02, 5.8, 37.32], [8.01, 0.66, 37.32], [3.37, 0.62, 37.32], [6.75, 1.63, 37.09], [2.1, 10.01, 37.09], [9.28, 4.83, 37.09], [4.63, 6.81, 37.09], [3.54, 1.58, 36.02], [8.19, 10.06, 36.02], [7.84, 6.75, 36.02], [3.19, 4.89, 36.01], [8.01, 3.24, 35.45], [3.38, 8.41, 35.45], [5.66, 5.89, 34.71], [1.01, 5.76, 34.86], [1.07, 0.58, 34.7], [5.68, 0.7, 34.78], [5.73, 8.6, 34.8], [1.01, 3.05, 34.89], [1.03, 8.23, 34.82], [5.7, 3.42, 34.86], [8.02, 8.38, 34.04], [3.35, 3.24, 34.09], [3.29, 9.98, 33.62], [7.81, 1.5, 33.59], [8.27, 4.97, 33.57], [3.51, 6.86, 33.6], [0.03, 10.01, 32.47], [4.77, 1.5, 32.52], [6.58, 6.59, 32.48], [1.9, 5.03, 32.71], [1.76, 8.37, 32.32], [0.43, 3.25, 32.34], [5.05, 8.4, 32.2], [6.32, 3.28, 32.35], [8.01, 5.87, 32.19], [3.26, 5.79, 32.36], [3.38, 0.67, 32.35], [8.05, 0.61, 32.23], [2.16, 1.69, 32.52], [6.86, 9.92, 31.83], [4.46, 4.73, 32.37], [9.06, 7.09, 31.97], [8.17, 1.68, 31.02], [3.47, 10.09, 31.03], [3.28, 6.73, 31.02], [7.95, 4.75, 31.01], [8.38, 8.74, 30.18], [5.32, 5.54, 30.14], [5.4, 0.88, 29.98], [5.72, 3.18, 29.73], [6.54, 7.55, 29.47], [7.88, 3.04, 29.12]], "relaxed_positions_A": [[4.09, 0.19, 7.13], [0.13, 2.05, 7.55], [1.18, 3.69, 7.3], [3.3, 2.67, 8.71], [3.8, 7.85, 8.5], [9.21, 9.65, 8.7], [2.15, 4.39, 8.75], [1.41, 6.17, 8.78], [1.1, 0.93, 8.87], [3.32, 10.29, 10.05], [3.74, 5.08, 9.76], [0.01, 6.86, 9.98], [2.37, 1.66, 10.16], [1.41, 3.4, 10.27], [0.95, 8.64, 10.09], [3.73, 2.29, 11.41], [3.26, 7.42, 11.34], [9.28, 4.13, 11.48], [2.32, 9.24, 11.48], [0.92, 5.94, 11.54], [1.41, 0.73, 11.62], [3.2, 4.74, 12.75], [3.76, 9.91, 12.77], [0.0, 1.34, 12.86], [2.33, 6.52, 12.86], [1.4, 8.27, 13.01], [0.92, 3.09, 13.01], [3.25, 2.01, 14.1], [3.73, 7.18, 14.1], [0.0, 8.93, 14.25], [2.33, 3.75, 14.25], [1.44, 5.54, 14.35], [0.89, 0.36, 14.35], [3.73, 4.35, 15.52], [3.25, 9.53, 15.52], [0.0, 6.18, 15.64], [2.33, 1.0, 15.64], [0.92, 8.01, 15.75], [1.4, 2.83, 15.75], [3.21, 6.83, 16.92], [3.76, 1.65, 16.92], [0.0, 3.43, 17.02], [2.33, 8.61, 17.02], [1.4, 10.36, 17.17], [0.92, 5.18, 17.17], [3.25, 4.09, 18.26], [3.73, 9.27, 18.26], [0.0, 0.66, 18.41], [2.33, 5.84, 18.41], [1.44, 7.62, 18.51], [0.89, 2.44, 18.51], [3.73, 6.44, 19.68], [3.25, 1.26, 19.68], [0.0, 8.27, 19.79], [2.33, 3.09, 19.79], [0.92, 10.1, 19.9], [1.4, 4.92, 19.9], [3.21, 8.91, 21.07], [3.76, 3.74, 21.07], [0.0, 5.52, 21.17], [2.33, 0.34, 21.17], [1.4, 2.09, 21.32], [0.92, 7.27, 21.32], [3.26, 6.19, 22.41], [3.72, 0.99, 22.43], [0.02, 2.76, 22.59], [2.34, 7.93, 22.56], [1.44, 9.7, 22.65], [0.9, 4.54, 22.67], [3.72, 8.53, 23.88], [3.26, 3.32, 23.87], [0.01, 0.04, 23.9], [2.39, 5.17, 23.97], [0.97, 1.85, 24.09], [1.38, 7.0, 24.0], [3.25, 0.58, 25.36], [3.74, 5.85, 25.29], [0.0, 7.65, 25.25], [2.38, 2.39, 25.43], [1.43, 4.17, 25.54], [0.92, 9.36, 25.4], [3.41, 8.41, 26.68], [3.66, 3.11, 26.66], [9.28, 4.89, 26.54], [2.16, 9.96, 26.75], [1.45, 1.42, 26.93], [1.0, 6.66, 26.64], [3.41, 5.63, 28.14], [2.39, 7.22, 27.98], [1.53, 9.06, 28.3], [8.74, 0.19, 7.13], [4.78, 2.05, 7.55], [5.83, 3.69, 7.3], [7.95, 2.67, 8.71], [8.45, 7.85, 8.5], [4.56, 9.65, 8.7], [6.8, 4.39, 8.75], [6.06, 6.17, 8.78], [5.75, 0.93, 8.87], [7.97, 10.29, 10.05], [8.39, 5.08, 9.76], [4.66, 6.86, 9.98], [7.02, 1.66, 10.16], [6.06, 3.4, 10.27], [5.6, 8.64, 10.09], [8.38, 2.29, 11.41], [7.91, 7.42, 11.34], [4.63, 4.13, 11.48], [6.97, 9.24, 11.48], [5.57, 5.94, 11.54], [6.06, 0.73, 11.62], [7.85, 4.74, 12.75], [8.41, 9.91, 12.77], [4.65, 1.34, 12.86], [6.98, 6.52, 12.86], [6.05, 8.27, 13.01], [5.57, 3.09, 13.01], [7.9, 2.01, 14.1], [8.38, 7.18, 14.1], [4.65, 8.93, 14.25], [6.98, 3.75, 14.25], [6.09, 5.54, 14.35], [5.54, 0.36, 14.35], [8.38, 4.35, 15.52], [7.9, 9.53, 15.52], [4.65, 6.18, 15.64], [6.98, 1.0, 15.64], [5.57, 8.01, 15.75], [6.05, 2.83, 15.75], [7.86, 6.83, 16.92], [8.41, 1.65, 16.92], [4.65, 3.43, 17.02], [6.98, 8.61, 17.02], [6.05, 10.36, 17.17], [5.57, 5.18, 17.17], [7.9, 4.09, 18.26], [8.38, 9.27, 18.26], [4.65, 0.66, 18.41], [6.98, 5.84, 18.41], [6.09, 7.62, 18.51], [5.54, 2.44, 18.51], [8.38, 6.44, 19.68], [7.9, 1.26, 19.68], [4.65, 8.27, 19.79], [6.98, 3.09, 19.79], [5.57, 10.1, 19.9], [6.05, 4.92, 19.9], [7.86, 8.91, 21.07], [8.41, 3.74, 21.07], [4.65, 5.52, 21.17], [6.98, 0.34, 21.17], [6.05, 2.09, 21.32], [5.57, 7.27, 21.32], [7.9, 6.19, 22.41], [8.38, 1.02, 22.41], [4.64, 2.74, 22.57], [6.97, 7.93, 22.55], [6.09, 9.71, 22.66], [5.52, 4.52, 22.65], [8.34, 8.58, 23.83], [7.91, 3.38, 23.86], [4.66, 10.35, 24.0], [6.9, 5.18, 23.94], [5.59, 1.81, 24.03], [6.04, 7.03, 24.02], [7.96, 0.72, 25.24], [8.33, 5.91, 25.19], [4.67, 7.58, 25.35], [6.93, 2.49, 25.35], [5.98, 4.19, 25.47], [5.65, 9.33, 25.56], [8.03, 8.32, 26.65], [8.36, 3.18, 26.58], [4.6, 4.8, 26.88], [7.08, 10.1, 26.67], [6.08, 1.48, 26.79], [5.64, 6.61, 26.73], [8.53, 5.41, 28.19], [7.16, 6.89, 27.87], [7.59, 0.1, 28.43], [3.17, 3.28, 50.44], [0.47, 6.05, 49.83], [0.64, 0.42, 49.6], [1.22, 8.51, 50.05], [1.1, 3.74, 50.09], [3.32, 8.32, 49.25], [7.92, 10.04, 48.58], [2.99, 1.51, 48.85], [3.81, 4.73, 48.75], [7.83, 6.69, 48.59], [4.48, 9.92, 47.75], [-0.07, 1.61, 47.34], [2.09, 6.6, 48.01], [6.6, 4.74, 47.07], [6.33, 8.49, 47.33], [5.02, 3.11, 47.23], [0.28, 8.21, 47.31], [1.5, 3.32, 47.46], [3.42, 5.77, 47.55], [7.81, 5.77, 47.25], [7.95, 0.63, 47.26], [3.22, 0.54, 47.54], [6.63, 1.46, 46.91], [1.96, 9.87, 47.4], [-0.08, 5.0, 47.05], [4.51, 6.94, 47.28], [3.34, 1.48, 46.21], [8.17, 9.93, 46.01], [7.71, 6.84, 46.01], [3.19, 4.89, 46.19], [7.94, 3.2, 45.54], [3.31, 8.39, 45.54], [5.62, 5.83, 44.89], [0.98, 5.68, 44.8], [0.95, 0.57, 44.93], [5.59, 0.68, 44.76], [5.59, 8.61, 44.85], [0.98, 3.04, 44.83], [1.01, 8.12, 44.9], [5.56, 3.33, 44.78], [7.93, 8.37, 44.18], [3.28, 3.2, 44.18], [3.1, 10.03, 43.63], [7.75, 1.54, 43.63], [8.1, 4.85, 43.63], [3.45, 6.72, 43.63], [9.2, 9.98, 42.56], [4.55, 1.59, 42.56], [6.66, 6.78, 42.56], [2.01, 4.79, 42.56], [1.62, 8.37, 42.33], [0.29, 3.2, 42.33], [4.94, 8.38, 42.33], [6.27, 3.2, 42.33], [7.93, 5.81, 42.33], [3.28, 5.76, 42.33], [3.28, 0.63, 42.33], [7.93, 0.58, 42.33], [2.01, 1.6, 42.1], [6.66, 9.97, 42.1], [4.55, 4.8, 42.1], [9.2, 6.78, 42.1], [8.1, 1.54, 41.02], [3.45, 10.03, 41.02], [3.1, 6.72, 41.02], [7.75, 4.85, 41.02], [3.28, 3.2, 40.48], [7.93, 8.37, 40.48], [0.95, 5.85, 39.81], [5.6, 5.72, 39.81], [5.6, 0.54, 39.81], [0.95, 0.67, 39.81], [0.95, 8.61, 39.81], [5.6, 2.97, 39.81], [5.6, 8.14, 39.81], [0.95, 3.43, 39.81], [3.28, 8.37, 39.13], [7.93, 3.2, 39.13], [7.75, 10.03, 38.59], [3.1, 1.54, 38.59], [3.45, 4.85, 38.59], [8.1, 6.72, 38.59], [4.55, 9.98, 37.52], [9.2, 1.59, 37.52], [2.01, 6.78, 37.52], [6.66, 4.79, 37.52], [6.27, 8.37, 37.29], [4.94, 3.2, 37.29], [0.29, 8.38, 37.29], [1.62, 3.2, 37.29], [3.28, 5.81, 37.29], [7.93, 5.76, 37.29], [7.93, 0.63, 37.29], [3.28, 0.58, 37.29], [6.66, 1.6, 37.06], [2.01, 9.97, 37.06], [9.2, 4.8, 37.06], [4.55, 6.78, 37.06], [3.45, 1.54, 35.98], [8.1, 10.03, 35.98], [7.75, 6.72, 35.98], [3.1, 4.85, 35.98], [7.95, 3.19, 35.44], [3.26, 8.37, 35.47], [5.57, 5.86, 34.81], [0.92, 5.71, 34.82], [1.0, 0.55, 34.68], [5.61, 0.67, 34.83], [5.62, 8.57, 34.78], [0.92, 3.01, 34.78], [0.94, 8.2, 34.7], [5.63, 3.38, 34.79], [7.92, 8.35, 34.0], [3.26, 3.21, 34.05], [3.18, 9.97, 33.58], [7.77, 1.42, 33.54], [8.2, 4.9, 33.44], [3.44, 6.69, 33.63], [0.03, 10.12, 32.19], [4.8, 1.35, 32.43], [6.45, 6.56, 32.5], [1.78, 4.99, 32.61], [1.65, 8.32, 32.34], [0.36, 3.16, 32.28], [4.92, 8.36, 32.45], [6.23, 3.25, 32.45], [7.86, 5.84, 32.11], [3.17, 5.74, 32.3], [3.35, 0.62, 32.27], [7.92, 0.57, 32.15], [2.19, 1.71, 32.38], [6.85, 9.71, 31.89], [4.33, 4.63, 32.12], [8.92, 7.03, 31.82], [7.71, 1.65, 30.94], [3.44, 9.97, 31.0], [3.2, 6.81, 31.06], [7.6, 4.75, 30.9], [8.59, 8.77, 30.04], [5.23, 5.86, 30.09], [5.57, 0.1, 29.97], [5.78, 4.28, 28.28], [6.47, 7.9, 29.35], [7.67, 3.11, 28.99]], "largest_force_eV_per_A": 0.056}, "notes_on_the_results": {"warnings": ["MgSb₂O₆'s bare levels, and so the dipole, are those of its partly filled plane, and may be far from a real surface's. So may the line-up, where the crystals hardly bond.", "In the slab of Sr₃SiO₅, the elements' potentials have shifted from the bulk's by amounts that differ by 0.33 eV, and their mean places its edges.", "Alone, the slab of Sr₃SiO₅ has states deep in its gap, as a face that isn't fully reconstructed does. Its bare levels, the dipole and the work may therefore be far from a real surface's, and so may the line-up where the crystals hardly bond.", "In r²SCAN's narrower gaps the two crystals' bands overlap, so charge that passes between them may make the offsets too small.", "The joined cell has rearranged, moving an atom of O in MgSb₂O₆ by 2.1 Å and an atom of O in Sr₃SiO₅ by 2.0 Å, and another search could end elsewhere.", "The crystals have begun to react or mix, and the values include that. These atoms have lost at least half of their shortest bonds to their own crystal, and are bonded to the other: 1 O of MgSb₂O₆ (from Mg to Sr) and 1 O of Sr₃SiO₅ (from Sr to Sb)."]}, "run_times": ["structure search with the learned potential PET-MAD and D3 (324 atoms): 1,511 s on 16 vCPUs (AMD EPYC).", "r²SCAN+rVV10 potentials and edges of a bulk crystal in our DFT code, 2 runs (18 to 36 atoms): 7 to 10 s each on 16 vCPUs (AMD EPYC).", "HSE06 band edges of a bulk crystal in our DFT code (18 atoms): 8 s on 16 vCPUs (AMD EPYC).", "HSE06 band edges of a bulk crystal in our DFT code (36 atoms): 8 s on 60 vCPUs (AMD EPYC).", "r²SCAN+rVV10 relaxation of a slab in our DFT code, 5 runs (144 to 324 atoms): 102 to 2,159 s each on 16 vCPUs (AMD EPYC, Intel Xeon).", "r²SCAN+rVV10 single point of a slab in our DFT code, 5 runs (144 to 324 atoms): 62 to 376 s each on 16 vCPUs (AMD EPYC)."]}